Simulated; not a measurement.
{"material": "Fm-3m KBr(100) on Fm-3m Rb₂S(111)", "family": "junctions of semiconductors and insulators", "design": {"substrate": "Rb2S", "film": "KBr", "fit": 1}, "method": "One abrupt interface between two stoichiometric slabs in vacuum, at 0 K, with the film strained to the substrate. Indices are on the axes of each space group's standard setting. Each crystal was relaxed beforehand in r²SCAN+rVV10 in VASP. The learned potential PET-MAD ranked its faces and endings, and with D3 chose the arrangement, and but for magnetic metals and some other magnets set the film's thinning and inner displacements and each slab's far face, which DFT holds as they are. r²SCAN+rVV10 in our DFT code (PAW, 480 eV, dipole correction) relaxed up to 6 Å on each side of the interface, and the same atoms of each slab alone, for up to three pairs of endings. The values are those of the pair with the highest work of separation less the cost of its two cuts, which is the potential's less what the bare slabs gain in DFT. Band edges are those of the unstrained bulk crystals in HSE06, plus any spin–orbit shift from r²SCAN in VASP, lined up by the atoms' potentials in each slab's middle, and followed to the interface along any field there.", "check_against_measurements": {"summary": "The valence offsets were compared with published measurements on 103 pairs, whatever face was measured, and the conduction offsets on 40, many of them derived from measured gaps. They were 0.91 and 0.93 eV off (root mean square). Half of the valence offsets were within 0.38 eV, but 19 missed by over 1 eV, and the worst by 3.9 eV. Sorted afterwards, those with a face that is said to be made neutral by a partly filled plane, or with a warning of a field, did no better than predicting no change, and those with a gap of over 6 eV were about 1.2 eV off. The work and the dipole are unchecked. About a fifth of the library was added after this comparison: most of its magnets, ordered alloys and semimetals, every crystal of over 24 atoms, and those with Pr, Nd or a noble gas.", "properties": {"valence offset": {"bar": "missed, with a mean error in a change of 0.92 eV, against a bar of 0.35 and 1.76 for predicting no change", "least_change_taken_as_resolved": "0.95 eV"}, "conduction offset": {"bar": "missed, with a mean error in a change of 0.70 eV, against a bar of 0.35 and 1.42 for predicting no change", "least_change_taken_as_resolved": "0.95 eV"}}}, "known_limit": "Our DFT code often warns that a k-mesh, which is shifted off Γ, lacks the crystal's symmetry. For 107 bulk crystals with that warning, the HSE06 gaps were within 0.1 eV of VASP's. Its effect on the slabs is untested.", "warnings": ["Nothing tests how far the two crystals would react in time, or whether this interface could be grown. Other faces, endings or oxygen contents can give very different values."], "substrate": {"formula": "Rb2S", "space_group": "Fm-3m", "lattice_lengths_A": [7.717, 7.717, 7.717], "face": "(111)", "cells_in_the_ending": 1, "outer_planes_before_relaxing": "Rb, S at 1.1 Å, Rb at 2.2 Å", "on_the_relaxed_bare_face": "each element's outermost atom lies at a depth of 0.0 Å for Rb and 1.2 Å for S", "hse06_gap_eV": 2.96, "r2scan_rvv10_gap_without_spin_orbit_coupling_eV": 2.27, "spin_orbit_coupling_included": true, "bare_ionisation_energy_eV": 3.38, "bare_electron_affinity_eV": 0.42}, "film": {"formula": "KBr", "space_group": "Fm-3m", "lattice_lengths_A": [6.545, 6.545, 6.545], "face": "(100)", "cells_in_the_ending": 1, "outer_planes_before_relaxing": "KBr, KBr at 3.3 Å", "on_the_relaxed_bare_face": "each element's outermost atom lies at a depth of 0.0 Å for Br and 0.0 Å for K", "note": "The lattice lengths are the unstrained crystal's, and the bare levels the strained film's.", "hse06_gap_eV": 5.52, "r2scan_rvv10_gap_without_spin_orbit_coupling_eV": 5.05, "spin_orbit_coupling_included": true, "bare_ionisation_energy_eV": 6.51, "bare_electron_affinity_eV": 0.99}, "fit": "6 cells of KBr(100) on 5 of Rb₂S(111), with [01-1] along [1-21], in 128.9 Å² and 147 atoms; the film is strained by +2.1% and −1.8% in the plane and +0.2% along its normal", "values": {"valence_offset_eV": -2.1, "conduction_offset_eV": 0.46, "work_of_separation_J_per_m2": 0.23, "shortest_distance_across_A": 3.29, "interface_dipole_eV": 1.04, "alignment": "straddling (type I), with the lower conduction edge in Rb₂S and the higher valence edge in Rb₂S"}, "standard_errors": {}, "definitions": {"valence_offset_eV": "The film's valence edge less the substrate's.", "conduction_offset_eV": "The film's conduction edge less the substrate's.", "work_of_separation_J_per_m2": "The energy to part the interface into two relaxed slabs, with the film still strained.", "shortest_distance_across_A": "The shortest distance between an atom of the substrate and one of the film.", "interface_dipole_eV": "How far joining raises the film's levels against the substrate's, from where a common vacuum level puts them."}, "search": ["the learned potential PET-MAD, with D3's dispersion, relaxed 32 placings, and has a work of separation of 0.28 J/m² for this one", "Rb₂S ends, before relaxing and in one cell of its face, in Rb, S at 1.1 Å, Rb at 2.2 Å", "KBr ends, before relaxing and in one cell of its face, in KBr, KBr at 3.3 Å"], "other_endings": [], "bonding": "shortest distance across 3.29 Å (Br–Rb, the film's atom first); contacts within 1.17 times their covalent radii and 0.7 Å of both atoms' shortest: Br–Rb 5.4 per nm² at 3.29–3.97 Å, K–S 1.6 per nm² at 3.48–3.52 Å, K–Rb 5.4 per nm² at 3.58–3.96 Å", "structure": {"cell_A": [[0.0, 9.451, 0.0], [-13.642, -4.726, 0.0], [0.0, 0.0, 53.76]], "symbols": "Rb S Rb Rb S Rb Rb S Rb Rb S Rb Rb S Rb Rb S Rb Rb S Rb Rb S Rb Rb S Rb Rb S Rb Rb S Rb Rb S Rb Rb S Rb Rb S Rb Rb S Rb Rb S Rb Rb S Rb Rb S Rb Rb S Rb Rb S Rb Rb S Rb Rb S Rb Rb S Rb Rb S Rb Rb S Rb K Br K Br K Br K Br K Br K Br K Br K Br K Br K Br K Br K Br K Br K Br K Br K Br K Br K Br K Br K Br K Br K Br K Br K Br K Br K Br K Br K Br K Br K Br K Br K Br K Br K Br K Br K Br", "substrate_atoms": 75, "positions_from_the_learned_potential_A": [[-8.18, 1.58, 7.23], [-10.91, 3.16, 8.39], [-10.91, 0.0, 9.55], [-10.91, 3.15, 11.77], [-10.91, -0.0, 12.89], [-8.18, 1.58, 14.0], [-10.91, -0.0, 16.23], [-8.18, 1.58, 17.34], [-10.91, 3.15, 18.46], [-8.18, 1.58, 20.68], [-10.91, 3.15, 21.8], [-10.93, 0.01, 22.93], [-10.88, 3.17, 25.2], [-10.95, 0.02, 26.25], [-8.15, 1.62, 27.27], [-2.73, 1.58, 7.23], [-5.45, 3.16, 8.39], [-5.46, 0.0, 9.55], [-5.46, 3.15, 11.77], [-5.46, -0.0, 12.89], [-2.73, 1.58, 14.0], [-5.46, -0.0, 16.23], [-2.73, 1.58, 17.34], [-5.46, 3.15, 18.46], [-2.73, 1.58, 20.68], [-5.46, 3.15, 21.8], [-5.46, 0.0, 22.85], [-5.45, 3.16, 25.17], [-5.45, 0.03, 26.08], [-2.75, 1.62, 27.3], [-5.46, 6.31, 7.23], [-8.18, -1.56, 8.39], [-8.18, 4.73, 9.55], [-8.18, -1.58, 11.77], [-8.18, 4.73, 12.89], [-5.46, 6.3, 14.0], [-8.18, 4.73, 16.23], [-5.46, 6.3, 17.34], [-8.18, -1.58, 18.46], [-5.46, 6.3, 20.68], [-8.18, -1.58, 21.8], [-8.17, 4.72, 22.94], [-8.2, -1.52, 25.13], [-8.15, 4.75, 26.31], [-5.45, 6.42, 27.08], [-10.91, -3.14, 7.23], [-13.64, -1.56, 8.39], [-13.64, -4.72, 9.55], [-13.64, -1.58, 11.77], [0.0, 0.0, 12.89], [-10.91, -3.15, 14.0], [0.0, 0.0, 16.23], [-10.91, -3.15, 17.34], [-13.64, -1.58, 18.46], [-10.91, -3.15, 20.68], [0.0, 3.15, 21.8], [-13.63, 4.73, 22.9], [-0.02, 3.16, 25.19], [-13.62, -4.7, 26.18], [-10.89, -3.09, 27.16], [-13.64, 1.58, 7.23], [-2.73, 7.89, 8.39], [-2.73, 4.73, 9.55], [-2.73, 7.88, 11.77], [-2.73, 4.73, 12.89], [-0.0, 6.3, 14.0], [-2.73, 4.73, 16.23], [0.0, 6.3, 17.34], [-2.73, 7.88, 18.46], [0.0, 6.3, 20.68], [-2.73, 7.88, 21.8], [-2.73, 4.72, 22.96], [-2.7, 7.94, 25.12], [-2.76, 4.75, 26.32], [-0.03, 6.38, 27.13], [-0.79, 6.99, 46.52], [-12.16, 4.63, 46.53], [-12.14, -0.09, 43.26], [-0.79, 6.99, 43.25], [-0.79, 6.99, 39.97], [-3.06, 4.63, 39.97], [-12.16, -0.1, 36.7], [-0.79, 6.99, 36.7], [-0.78, 6.93, 33.49], [-12.19, 4.6, 33.38], [-12.03, -0.15, 30.04], [-0.78, 6.93, 30.29], [-0.79, 2.26, 46.52], [-12.16, -0.1, 46.53], [-12.14, 4.64, 43.26], [-0.79, 2.26, 43.25], [-0.79, 2.26, 39.97], [-3.06, -0.1, 39.97], [-12.16, 4.63, 36.7], [-0.79, 2.26, 36.7], [-0.78, 2.28, 33.42], [-12.11, -0.12, 33.35], [-12.26, 4.55, 30.13], [-0.8, 2.24, 30.11], [-5.33, 6.99, 46.52], [-3.06, -0.1, 46.53], [-3.05, 4.64, 43.26], [-5.34, 6.99, 43.25], [-5.34, 6.99, 39.97], [-7.61, 4.63, 39.97], [-3.06, 4.63, 36.7], [-5.34, 6.99, 36.7], [-5.33, 6.92, 33.52], [-3.08, -0.12, 33.46], [-3.03, 4.62, 29.81], [-5.32, 6.92, 30.32], [-5.33, 2.26, 46.52], [-3.06, 4.63, 46.53], [-3.05, -0.09, 43.26], [-5.34, 2.26, 43.25], [-5.34, 2.26, 39.97], [-7.61, -0.1, 39.97], [-3.06, -0.1, 36.7], [-5.34, 2.26, 36.7], [-5.33, 2.28, 33.37], [-3.04, 4.6, 33.3], [-3.09, -0.22, 30.34], [-5.34, 2.22, 29.92], [-9.88, -2.46, 46.52], [-7.61, -0.1, 46.53], [-7.6, 4.64, 43.26], [-9.89, -2.46, 43.25], [-9.88, -2.46, 39.97], [-12.16, 4.63, 39.97], [-7.61, 4.63, 36.7], [-9.88, -2.46, 36.7], [-9.88, -2.5, 33.49], [-7.58, -0.12, 33.46], [-7.66, 4.62, 29.81], [-9.87, -2.52, 30.26], [-9.88, 2.26, 46.52], [-7.61, 4.63, 46.53], [-7.6, -0.09, 43.26], [-9.89, 2.26, 43.25], [-9.88, 2.26, 39.97], [-12.16, -0.1, 39.97], [-7.61, -0.1, 36.7], [-9.88, 2.26, 36.7], [-9.88, 2.26, 33.44], [-7.63, 4.6, 33.3], [-7.56, -0.21, 30.33], [-9.86, 2.24, 30.15]], "relaxed_positions_A": [[-8.18, 1.58, 7.23], [-10.91, 3.16, 8.39], [-10.91, 0.0, 9.55], [-10.91, 3.15, 11.77], [-10.91, 0.0, 12.89], [-8.18, 1.58, 14.0], [-10.91, 0.0, 16.23], [-8.18, 1.58, 17.34], [-10.91, 3.15, 18.46], [-8.18, 1.58, 20.68], [-10.91, 3.15, 21.8], [-10.93, 0.01, 22.91], [-10.88, 3.17, 25.16], [-10.94, 0.03, 26.26], [-8.16, 1.62, 27.25], [-2.73, 1.58, 7.23], [-5.45, 3.16, 8.39], [-5.46, 0.0, 9.55], [-5.46, 3.15, 11.77], [-5.46, 0.0, 12.89], [-2.73, 1.58, 14.0], [-5.46, 0.0, 16.23], [-2.73, 1.58, 17.34], [-5.46, 3.15, 18.46], [-2.73, 1.58, 20.68], [-5.46, 3.15, 21.8], [-5.46, 0.01, 22.84], [-5.45, 3.17, 25.15], [-5.46, 0.03, 26.11], [-2.75, 1.63, 27.28], [-5.46, 6.31, 7.23], [-8.18, -1.56, 8.39], [-8.18, 4.73, 9.55], [-8.18, -1.58, 11.77], [-8.18, 4.73, 12.89], [-5.46, 6.3, 14.0], [-8.18, 4.73, 16.23], [-5.46, 6.3, 17.34], [-8.18, -1.58, 18.46], [-5.46, 6.3, 20.68], [-8.18, -1.58, 21.8], [-8.18, 4.73, 22.93], [-8.2, -1.53, 25.11], [-8.15, 4.75, 26.32], [-5.45, 6.42, 27.07], [-10.91, -3.14, 7.23], [-13.64, -1.56, 8.39], [-13.64, -4.72, 9.55], [-13.64, -1.58, 11.77], [0.0, 0.0, 12.89], [-10.91, -3.15, 14.0], [0.0, 0.0, 16.23], [-10.91, -3.15, 17.34], [-13.64, -1.58, 18.46], [-10.91, -3.15, 20.68], [0.0, 3.15, 21.8], [-13.63, 4.73, 22.88], [-0.02, 3.17, 25.16], [-13.61, -4.69, 26.21], [-10.89, -3.08, 27.15], [-13.64, 1.58, 7.23], [-2.73, 7.89, 8.39], [-2.73, 4.73, 9.55], [-2.73, 7.88, 11.77], [-2.73, 4.73, 12.89], [0.0, 6.3, 14.0], [-2.73, 4.73, 16.23], [0.0, 6.3, 17.34], [-2.73, 7.88, 18.46], [0.0, 6.3, 20.68], [-2.73, 7.88, 21.8], [-2.73, 4.73, 22.93], [-2.71, 7.94, 25.1], [-2.75, 4.75, 26.33], [-0.03, 6.39, 27.11], [-0.78, 6.97, 46.51], [-12.15, 4.6, 46.53], [-12.14, -0.11, 43.26], [-0.79, 6.97, 43.24], [-0.79, 6.97, 39.97], [-3.06, 4.61, 39.97], [-12.15, -0.12, 36.69], [-0.79, 6.97, 36.69], [-0.78, 6.93, 33.47], [-12.18, 4.6, 33.41], [-12.03, -0.16, 30.01], [-0.78, 6.91, 30.3], [-0.78, 2.24, 46.51], [-12.15, -0.12, 46.53], [-12.14, 4.61, 43.26], [-0.79, 2.24, 43.24], [-0.79, 2.24, 39.97], [-3.06, -0.12, 39.97], [-12.15, 4.61, 36.69], [-0.79, 2.24, 36.69], [-0.78, 2.27, 33.39], [-12.12, -0.13, 33.38], [-12.26, 4.55, 30.11], [-0.8, 2.23, 30.12], [-5.33, 6.97, 46.51], [-3.06, -0.12, 46.53], [-3.05, 4.61, 43.26], [-5.34, 6.97, 43.24], [-5.33, 6.97, 39.97], [-7.61, 4.61, 39.97], [-3.06, 4.61, 36.69], [-5.33, 6.97, 36.69], [-5.33, 6.91, 33.49], [-3.07, -0.12, 33.47], [-3.02, 4.61, 29.8], [-5.33, 6.9, 30.32], [-5.33, 2.24, 46.51], [-3.06, 4.6, 46.53], [-3.05, -0.11, 43.26], [-5.34, 2.24, 43.24], [-5.33, 2.24, 39.97], [-7.61, -0.12, 39.97], [-3.06, -0.12, 36.69], [-5.33, 2.24, 36.69], [-5.33, 2.28, 33.34], [-3.05, 4.59, 33.36], [-3.09, -0.23, 30.32], [-5.33, 2.21, 29.98], [-9.88, -2.48, 46.51], [-7.61, -0.12, 46.53], [-7.6, 4.61, 43.26], [-9.89, -2.48, 43.24], [-9.88, -2.48, 39.97], [-12.15, 4.61, 39.97], [-7.61, 4.61, 36.69], [-9.88, -2.48, 36.69], [-9.88, -2.51, 33.46], [-7.58, -0.12, 33.47], [-7.67, 4.61, 29.8], [-9.88, -2.53, 30.27], [-9.88, 2.24, 46.51], [-7.61, 4.6, 46.53], [-7.6, -0.11, 43.26], [-9.89, 2.24, 43.24], [-9.88, 2.24, 39.97], [-12.15, -0.12, 39.97], [-7.61, -0.12, 36.69], [-9.88, 2.24, 36.69], [-9.88, 2.26, 33.41], [-7.62, 4.59, 33.36], [-7.55, -0.22, 30.3], [-9.86, 2.23, 30.17]], "largest_force_eV_per_A": 0.037}, "run_times": ["structure search with the learned potential PET-MAD and D3 (147 atoms): 123 s on 16 vCPUs (AMD EPYC).", "r²SCAN+rVV10 potentials and edges of a bulk crystal in our DFT code, 2 runs (2 to 3 atoms): 4 s each on 16 vCPUs (AMD EPYC).", "HSE06 band edges of a bulk crystal in our DFT code, 2 runs (2 to 3 atoms): 5 to 13 s each on 16 vCPUs (AMD EPYC, Intel Xeon).", "r²SCAN+rVV10 relaxation of a slab in our DFT code, 3 runs (72 to 147 atoms): 39 to 255 s each on 16 vCPUs (AMD EPYC, Intel Xeon).", "r²SCAN+rVV10 single point of a slab in our DFT code, 3 runs (72 to 147 atoms): 49 to 211 s each on 16 vCPUs (AMD EPYC)."]}